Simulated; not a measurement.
{"property": "binding of a point defect to a dislocation", "host": "Cu", "host_structure": "fcc", "dislocation": "1/2⟨110⟩ edge dislocation", "burgers_vector": "1/2⟨110⟩, 2.52 Å long", "line": "⟨112⟩", "glide_plane": "{111}", "defect": "Al in place of Cu", "series": ["Substitutes for Cu, and its vacancy, at the 1/2⟨110⟩ edge dislocation in Cu, by defect", "Al in place of Cu at the dislocations of Cu, by dislocation", "Substitutional Al at the 1/2⟨110⟩ edge dislocation in fcc elements, by host"], "definition": "The defect's energy in the perfect crystal less that at its best place found at the core, each over the same cell without it, so that a positive value means attraction. The defect is defined by the atoms added and removed, and may take any shape.", "cell": "A periodic cell of 744 atoms, 8.7 Å long along the line, has two straight dislocations of opposite sign. Each lies 22 Å from the nearest other, and the cell was strained to cancel its mean normal stresses across the line, which leaves shear stresses of up to 0.7 GPa. Like dislocations repeat every 39 Å on a glide plane, which makes a split or spread core narrower than a lone one. One dislocation takes the defect.", "method": "Plane-wave PAW DFT in our DFT code, at 0 K, with no vibrations or spin–orbit coupling. Every run has a cutoff of 330 eV (the middle of its fade, and below the program's default for many elements), with our DFT code's larger frozen core for Cu, and Gaussian smearing of 0.25 eV. PBEsol relaxed the structures, at its own lattice. The values in r²SCAN and RPBE are single points on those, scaled to each one's own volume. Each supercell's energy follows our DFT code's search for lower electronic states, magnetic ones included. The reference is a perfect supercell of 288 atoms with the same length along the line. Forces are under 0.02 eV/Å, with the atoms over 10 Å across the line from the defect held, on a 1×1×2 k-mesh that is shifted by a quarter step. Half-shifted meshes of 2×2×7 and 3×3×7 in the two cells, run from the same moments with no new search, change PBEsol's binding by +0.07 eV, which is added to each method's value. They also decide between places within 0.08 eV.", "search": "At the core the learned potential PET-MAD made 47 relaxations, from unlike sites and from random leaps. DFT relaxed 6 structures: the lowest of those and some sites picked for their strain or bonding. The perfect crystal was searched likewise, with 1 in DFT.", "known_errors": "This kind of calculation narrowly missed its check against measurements. r²SCAN gave 9 of 13 bindings within a factor of 1.5 (median error 18%), while H in Al, N in Fe, O in Ta and Ag in Al were 36 to 70% too weak. Differences between like cases had 13 of 16 signs right, but a median error of 53%, where 50% was allowed. That covers only the hosts Al, Fe, Ni, Cu, Ag, Ta and W. In a test with embedded-atom potentials, this cell bound a vacancy 16% more strongly in Al and 26% more strongly in Cu than a cell over twice as wide. In 5 DFT repeats, a line at least half as long again changed the binding by 0.015 eV (3%) on average. In 11 random cases, a search twice as wide and from another seed changed none by over 0.03 eV (3%). On nine bindings in Al, Cu, Mo and W, eight of them in smaller cells, r²SCAN in VASP differed by 0.012 eV (2%) on average, and by at most 0.035 eV (9%). On 27 in Al, Nb and Ta it differed by 0.029 eV (4%) on average, and most for Fe, whose moments differed too: by 0.12 eV (14%) in Ta, and by 0.23 eV in Nb, where our DFT code found no binding. In 58 tests of r²SCAN, PBEsol and RPBE on small cells, these settings gave forces within 0.5% of those at 600 eV with the default cores.", "binding_energy_eV": {"PBEsol": 0.13, "r²SCAN": 0.12, "RPBE": 0.09}, "agreement": "All find attraction. They span 0.04 eV, or 35% of their mean size.", "by_place": {"about": "PBEsol's binding at each unlike place that it relaxed, on the relaxations' mesh, plus the finer meshes' change of the best place's binding. So the other rows can be 0.1 eV off.", "columns": ["x from the core's middle (Å)", "y", "the clean site's volume (% over the crystal's)", "nearest atoms", "binding (eV)"], "rows": [[2.7, 1.3, 5.2, "12 Cu at 2.46–2.74 Å", 0.13], [-4.0, 1.3, 5.8, "13 Cu at 2.46–3.05 Å", 0.13], [4.1, 1.3, 5.9, "13 Cu at 2.46–3.01 Å", 0.12], [15.9, -0.4, 0.0, "12 Cu at 2.53–2.54 Å", -0.01, "between the dislocations"], [4.8, -0.8, -2.5, "11 Cu at 2.41–2.57 Å", -0.06], [-4.8, -2.9, -2.6, "12 Cu at 2.46–2.56 Å", -0.08]]}, "structures_in_PBEsol": {"about": "Of the main states. Atoms are given in Å from the guest, with z along the line, and at the core y normal to {111}. The crystal's nearest neighbours are 2.52 Å apart. A Löwdin charge depends on its basis, and suits only a comparison of the two places.", "clean_core": {"atoms_unlike_the_crystal's_by_common_neighbour_analysis_in_4.36_ang_of_line": {"bcc": 2, "hcp": 10, "other": 8}}, "at_the_core": {"ang_from_the_core's_middle": 3.0, "side": "away from the extra half-plane (stretched)", "clean_site's_Voronoi_volume_percent_over_the_crystal's": 5.2, "nearest_atoms": "12 Cu at 2.46–2.74 Å", "ang_off_its_site": 0.01, "host_atoms_that_moved_over_0.3_bonds": 0, "Lowdin_charge_e": -1.26, "moment_added_to_the_cell_muB": 0.0, "atoms": ["Al 0.00 0.00 0.00", "Cu -0.29 -2.09 -1.26", "Cu 0.91 -2.11 1.00", "Cu 1.34 2.04 0.57", "Cu -1.36 2.03 0.60", "Cu 1.37 0.01 2.16", "Cu -1.35 0.01 -2.18", "Cu 0.00 2.02 -1.61", "Cu -1.36 0.01 2.22", "Cu 1.38 0.01 -2.24", "Cu -1.49 -2.07 0.89", "Cu -2.70 0.02 0.02", "Cu 2.74 0.04 -0.08", "Cu 2.09 -2.09 -1.11", "Cu 0.00 2.02 2.76", "Cu -2.70 -2.06 -1.31", "Cu -2.68 2.02 -1.59", "Cu 2.66 2.06 -1.63", "Cu -0.29 -2.08 3.11"]}, "in_the_perfect_crystal": {"nearest_atoms": "12 Cu at 2.54 Å", "ang_off_its_site": 0.0, "host_atoms_that_moved_over_0.3_bonds": 0, "Lowdin_charge_e": -1.28, "moment_added_to_the_cell_muB": 0.0, "atoms": ["Al 0.00 0.00 0.00", "Cu 1.27 0.00 2.19", "Cu -1.27 0.00 -2.19", "Cu -1.27 0.00 2.19", "Cu 1.27 0.00 -2.19", "Cu 1.27 -2.07 -0.73", "Cu -1.27 -2.07 -0.73", "Cu 1.27 2.07 0.73", "Cu -1.27 2.07 0.73", "Cu 2.54 0.00 0.00", "Cu -2.54 0.00 0.00", "Cu 0.00 -2.07 1.47", "Cu 0.00 2.07 -1.47", "Cu 0.00 2.06 2.90", "Cu 0.00 -2.06 -2.90", "Cu 2.52 -2.06 1.46", "Cu -2.52 2.06 -1.46", "Cu -2.53 -2.06 1.46", "Cu 2.53 2.06 -1.46"]}}, "run_times": ["PBEsol relaxation of the host alone in the dipole's cell, with a search for lower electronic states, in our DFT code (744 atoms): 177 s on one H200.", "a search of a defect's sites and shapes, with the learned potential PET-MAD, 2 runs (288 to 744 atoms): 156 to 242 s each on 16 vCPUs (AMD EPYC).", "PBEsol relaxation of the defect in the dipole's cell, with a search for lower electronic states, in our DFT code, 4 runs (744 atoms): 160 to 169 s each on one H200.", "PBEsol relaxation of the defect in the dipole's cell, with a search for lower electronic states, in our DFT code, 2 runs (744 atoms): 171 s each on one H100.", "PBEsol single point of the host alone in the dipole's cell, on a finer mesh, in our DFT code (744 atoms): 81 s on one H200.", "PBEsol single point of the defect in the dipole's cell, on a finer mesh, in our DFT code, 2 runs (744 atoms): 83 s each on one H200.", "PBEsol single point of the defect in the dipole's cell, on a finer mesh, in our DFT code (744 atoms): 104 s on one H100.", "r²SCAN single point of the defect in the dipole's cell, with a search for lower electronic states, in our DFT code (744 atoms): 274 s on one H200.", "r²SCAN single point of the host alone in the dipole's cell, with a search for lower electronic states, in our DFT code (744 atoms): 252 s on one H200.", "RPBE single point of the defect in the dipole's cell, with a search for lower electronic states, in our DFT code (744 atoms): 164 s on one H100.", "RPBE single point of the host alone in the dipole's cell, with a search for lower electronic states, in our DFT code (744 atoms): 149 s on one H200.", "PBEsol relaxation of the host alone in the perfect supercell, with a search for lower electronic states, in our DFT code (288 atoms): 675 s on 16 vCPUs (AMD EPYC).", "PBEsol relaxation of the defect in the perfect supercell, with a search for lower electronic states, in our DFT code (288 atoms): 739 s on 16 vCPUs (AMD EPYC).", "PBEsol single point of the host alone in the perfect supercell, on a finer mesh, in our DFT code (288 atoms): 26 s on one H200.", "PBEsol single point of the defect in the perfect supercell, on a finer mesh, in our DFT code (288 atoms): 28 s on one H200.", "r²SCAN single point of the defect in the perfect supercell, with a search for lower electronic states, in our DFT code (288 atoms): 1,246 s on 16 vCPUs (AMD EPYC).", "r²SCAN single point of the host alone in the perfect supercell, with a search for lower electronic states, in our DFT code (288 atoms): 1,146 s on 16 vCPUs (AMD EPYC).", "RPBE single point of the defect in the perfect supercell, with a search for lower electronic states, in our DFT code (288 atoms): 846 s on 16 vCPUs (AMD EPYC).", "RPBE single point of the host alone in the perfect supercell, with a search for lower electronic states, in our DFT code (288 atoms): 707 s on 16 vCPUs (AMD EPYC)."]}